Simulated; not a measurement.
{"title": "Ordered monolayers of R–SH (R = dodecyl) on bare Au(111)", "method": "Plane-wave PAW DFT in VASP 6.6.1, at 0 K with no vibrations. rev-vdW-DF2 relaxed the structures, and r²SCAN+rVV10, optB88-vdW and BEEF-vdW are single points on those. The three vdW-DFs use VASP's recommended PAW datasets at 500 eV, and r²SCAN+rVV10 harder ones at 600 eV. The single points have real-space projectors, a dipole correction and on a metal a finer mesh of k-points than the relaxations. Smearing is Gaussian, of 0.15 eV on a metal and otherwise 0.03, and energies are extrapolated to none. At each density, rigid molecules with extended chains were packed from random starts, the learned potential PET-MAD-S with D3 relaxed and varied the best of those, and DFT relaxed the lowest few. The free molecule is the lowest of up to four conformers, with its chain extended. Where a layer seemed to lie too high it had a further start, which was built from a like layer with another tail or on a like face, or came from a longer search on the potential.", "known_errors": "This kind of calculation missed our marks against measured monolayers, each of which was compared at its measured density, or else at the one with the lowest energy per molecule. For 33 layers the change of work function was off by 0.5 to 0.6 eV (69 to 87%, by the functional), mostly too negative, which is about as poor as guessing one value. Only 8 of those were measured from a clean face, and there rev-vdW-DF2 was off by 0.4 eV (56%). The tilts of 22 were off by 23° (109%), mostly too large. The thicknesses of 13 were off by 18%, and the densities of 18 by 19%, both mostly too small. The energies are unchecked. A second, harder search of 55 random layers found a packing over 0.1 eV lower for 3 of them, by up to 0.3 eV (16%). It moved their changes of work function, which depend strongly on the packing, by about 0.14 eV (12%) on average, and by up to 1.6 eV. Finer k-points moved 16 layers' energies by at most 0.02 eV (0.3% on average). The layer is a perfect crystal with at most three molecules in its cell, on a flat face. So small a cell can space the heads unevenly, which overstates a layer's crowding. A real layer has disordered chains, domains and pinholes, and may rebuild the face, as thiolates do on Cu, Ag and Au by binding adatoms. The search started from the stated form of the head, with acidic protons free to move, so another form may be lower. No barrier to forming the layer, or to its falling apart, was calculated. The energies leave out the entropy that a gas loses on binding, and any solvent, so they don't by themselves say which density forms. ", "face": {"name": "bare Au(111)", "made": "The slab was cut from the bulk crystal, with 4 atomic layers. The lowest 2 are held at the bulk's places. It keeps the lattice constants of r²SCAN+rVV10, and was relaxed again in each layer's own cell.", "caveat": "The slab lacks the real face's herringbone reconstruction."}, "molecule": {"formula": "C₁₂H₂₆S", "smiles": "SCCCCCCCCCCCC", "R": "dodecyl"}, "equation": "R–SH → RS* + ½ H₂", "notation": "* marks what is on the face, and a negative energy is downhill from the clean face and the gas. A tilt is from the face's normal, and the thickness runs from the clean face's highest atom to each molecule's highest, both other than H, and is averaged over the cell's molecules. The change of work function is that of the vacuum level over the face, against that under the slab.", "layers": [{"molecules_per_nm²": 5.49, "area_per_molecule_Å²": 18.2, "molecules_in_the_cell": 2, "k_points": "6×9", "energy_of_the_equation_per_molecule_eV": {"rev-vdW-DF2": -1.37, "r²SCAN+rVV10": -1.45, "optB88-vdW": -1.74, "BEEF-vdW": -0.59}, "energy_per_area_in_rev-vdW-DF2_eV_per_nm²": -7.5, "change_of_work_function_eV": {"rev-vdW-DF2": -1.64, "r²SCAN+rVV10": -1.54, "optB88-vdW": -1.59, "BEEF-vdW": -1.4}, "work_function_of_the_clean_slab_eV": {"rev-vdW-DF2": 5.47, "r²SCAN+rVV10": 5.28, "optB88-vdW": 5.49, "BEEF-vdW": 5.37}, "tilt_of_each_tail_degrees": [20, 22], "thickness_Å": 16.2, "gauche_bonds_within_the_cell's_tails": 0, "each_molecule's_bonds_to_the_face_Å": ["S–Au 2.49, S–Au 2.51", "S–Au 2.49, S–Au 2.49"], "packings_relaxed_with_the_potential": 80, "DFT's_other_packings_above_it_eV_per_molecule": [0.02, 0.03, 0.11]}, {"molecules_per_nm²": 4.58, "area_per_molecule_Å²": 21.8, "molecules_in_the_cell": 1, "k_points": "9×9", "energy_of_the_equation_per_molecule_eV": {"rev-vdW-DF2": -1.51, "r²SCAN+rVV10": -1.59, "optB88-vdW": -1.89, "BEEF-vdW": -0.83}, "energy_per_area_in_rev-vdW-DF2_eV_per_nm²": -6.9, "change_of_work_function_eV": {"rev-vdW-DF2": -1.43, "r²SCAN+rVV10": -1.32, "optB88-vdW": -1.39, "BEEF-vdW": -1.2}, "work_function_of_the_clean_slab_eV": {"rev-vdW-DF2": 5.44, "r²SCAN+rVV10": 5.25, "optB88-vdW": 5.46, "BEEF-vdW": 5.34}, "tilt_of_each_tail_degrees": [38], "thickness_Å": 14.2, "gauche_bonds_within_the_cell's_tails": 0, "each_molecule's_bonds_to_the_face_Å": ["S–Au 2.48, S–Au 2.49"], "packings_relaxed_with_the_potential": 55, "DFT's_other_packings_above_it_eV_per_molecule": [0.03, 0.05]}, {"molecules_per_nm²": 3.92, "area_per_molecule_Å²": 25.5, "molecules_in_the_cell": 2, "k_points": "4×9", "energy_of_the_equation_per_molecule_eV": {"rev-vdW-DF2": -1.49, "r²SCAN+rVV10": -1.58, "optB88-vdW": -1.84, "BEEF-vdW": -0.8}, "energy_per_area_in_rev-vdW-DF2_eV_per_nm²": -5.9, "change_of_work_function_eV": {"rev-vdW-DF2": -1.41, "r²SCAN+rVV10": -1.33, "optB88-vdW": -1.39, "BEEF-vdW": -1.2}, "work_function_of_the_clean_slab_eV": {"rev-vdW-DF2": 5.49, "r²SCAN+rVV10": 5.3, "optB88-vdW": 5.51, "BEEF-vdW": 5.39}, "tilt_of_each_tail_degrees": [47, 47], "thickness_Å": 12.5, "gauche_bonds_within_the_cell's_tails": 0, "each_molecule's_bonds_to_the_face_Å": ["S–Au 2.47, S–Au 2.48", "S–Au 2.47, S–Au 2.49"], "packings_relaxed_with_the_potential": 80, "DFT's_other_packings_above_it_eV_per_molecule": [0.01, 0.15]}], "between_the_densities": {"molecules_per_nm²_with_the_lowest_energy_per_molecule": {"rev-vdW-DF2": 4.58, "r²SCAN+rVV10": 4.58, "optB88-vdW": 4.58, "BEEF-vdW": 4.58}, "one_density_is_within_0.05_eV_of_the_lowest_in_every_method": true, "energy_of_each_added_molecule_eV": {"from 3.92 to 4.58 per nm²": {"rev-vdW-DF2": -1.6, "r²SCAN+rVV10": -1.7, "optB88-vdW": -2.2, "BEEF-vdW": -1.0}, "from 4.58 to 5.49 per nm²": {"rev-vdW-DF2": -0.7, "r²SCAN+rVV10": -0.7, "optB88-vdW": -1.0, "BEEF-vdW": 0.6}}, "note": "An added molecule's energy is a small difference between two layers, which magnifies their errors several times."}, "structure_of_one_layer": {"molecules_per_nm²": 4.58, "cell_Å": [[-0.0, 5.022, 0.0], [-4.349, -2.511, 0.0], [0.0, 0.0, 42.0]], "atoms_Å": ["Au -2.90 1.67 1.00 held", "Au -1.45 0.84 3.37 held", "Au -0.04 0.04 5.77", "Au -2.92 1.66 7.98", "Au -1.45 -0.84 1.00 held", "Au 0.00 3.35 3.37 held", "Au -2.89 -0.05 5.77", "Au -1.55 -0.83 8.29", "Au 0.00 1.67 1.00 held", "Au -2.90 -1.67 3.37 held", "Au -1.42 2.53 5.73", "Au -0.03 1.58 8.26", "S -0.62 2.98 10.24", "C -1.93 2.04 11.13", "C -1.35 1.40 12.39", "C -2.38 0.50 13.09", "C -1.86 -0.11 14.39", "C -2.85 -1.06 15.05", "C -2.34 -1.64 16.37", "C -3.33 -2.60 17.03", "C -2.84 -3.15 18.37", "C -3.83 -4.11 19.02", "C -3.37 -4.65 20.38", "C -4.38 -5.60 21.03", "C -3.93 -6.12 22.39", "H -2.32 1.26 10.46", "H -2.75 2.73 11.36", "H -1.00 2.19 13.08", "H -0.47 0.79 12.12", "H -3.30 1.08 13.29", "H -2.68 -0.30 12.39", "H -0.91 -0.65 14.18", "H -1.59 0.70 15.09", "H -3.80 -0.52 15.23", "H -3.09 -1.88 14.35", "H -2.11 -0.81 17.07", "H -1.38 -2.16 16.20", "H -3.55 -3.44 16.34", "H -4.30 -2.08 17.19", "H -1.87 -3.67 18.22", "H -2.63 -2.31 19.06", "H -4.03 -4.96 18.34", "H -4.80 -3.60 19.15", "H -3.17 -3.80 21.07", "H -2.40 -5.17 20.26", "H -4.56 -6.45 20.35", "H -5.35 -5.08 21.12", "H -3.80 -5.29 23.11", "H -2.97 -6.65 22.32", "H -4.67 -6.81 22.83"]}, "run_times": ["rev-vdW-DF2 relaxation of a molecule in VASP, with the learned potential PET-MAD-S choosing the steps, 2 runs (39 atoms): 254 to 431 s each on 32 vCPUs (AMD EPYC).", "single points of a molecule in VASP, in rev-vdW-DF2, optB88-vdW, BEEF-vdW (39 atoms): 370 s on 32 vCPUs (AMD EPYC).", "single points of a molecule in VASP, in r²SCAN+rVV10 (39 atoms): 375 s on 32 vCPUs (AMD EPYC).", "rev-vdW-DF2 relaxation of a molecule in VASP, with the learned potential PET-MAD-S choosing the steps (2 atoms): 160 s on 8 vCPUs (AMD EPYC).", "single points of a molecule in VASP, in rev-vdW-DF2, optB88-vdW, BEEF-vdW (2 atoms): 206 s on 8 vCPUs (AMD EPYC).", "single points of a molecule in VASP, in r²SCAN+rVV10 (2 atoms): 183 s on 8 vCPUs (AMD EPYC).", "search over packings with the learned potential PET-MAD-S and D3, 2 runs (96 to 104 atoms): 568 to 644 s each on 32 vCPUs (AMD EPYC).", "rev-vdW-DF2 relaxation in VASP, with the learned potential PET-MAD-S choosing the steps, 7 runs (96 to 104 atoms): 1,387 to 6,300 s each on 32 vCPUs (AMD EPYC, Intel Xeon).", "rev-vdW-DF2 relaxation in VASP, with the learned potential PET-MAD-S choosing the steps, 9 runs (12 to 50 atoms): 596 to 3,062 s each on 16 vCPUs (AMD EPYC, Intel Xeon).", "single points in VASP, in rev-vdW-DF2, optB88-vdW, BEEF-vdW, 2 runs (96 to 104 atoms): 1,856 to 2,364 s each on 32 vCPUs (AMD EPYC).", "single points in VASP, in r²SCAN+rVV10, 6 runs (12 to 104 atoms): 1,456 to 5,047 s each on 32 vCPUs (AMD EPYC, Intel Xeon).", "single points in VASP, in rev-vdW-DF2, with spin, 2 runs (96 to 104 atoms): 593 to 810 s each on 32 vCPUs (Intel Xeon).", "single points in VASP, in rev-vdW-DF2, optB88-vdW, BEEF-vdW, 4 runs (12 to 50 atoms): 998 to 2,439 s each on 16 vCPUs (AMD EPYC, Intel Xeon).", "search over packings with the learned potential PET-MAD-S and D3 (50 atoms): 158 s on 16 vCPUs (AMD EPYC).", "single points in VASP, in rev-vdW-DF2, with spin (50 atoms): 1,046 s on 16 vCPUs (AMD EPYC)."]}